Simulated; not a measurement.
{"series": "Thermal ALD on Rh(111) with SiH4", "what_changes": "the metal's precursor", "about": "These values are gathered from the members' own records, and the series may have further members that aren't given here. A pair of members is compared in the methods that have both. The methods disagree on it if two put it in opposite orders, each by more than any stated margin, and it's otherwise too close to tell if one is within that margin. Signs are counted likewise. A percentage is null where the mean size is within the margin. Agreement between methods doesn't show that they're right.", "quantities": [{"quantity": "the lowest temperature at which the film grows, limited or not, in K", "methods_and_checks": ["Our own mean-field simulations of thermal ALD on one face of the film, every 25 °C from 50 to 650 °C, with rate constants from plane-wave DFT: rev-vdW-DF2's structures and vibrations, and each functional's single points. Doses are 10 Pa of the precursor for 2 s and 100 Pa of each co-reactant for 10 s. optB88-vdW is close kin to rev-vdW-DF2, and RPBE has no dispersion, which can give a molecule a false barrier to landing. The model has only the film's own surface and buries free carbon only where a quantity says so, so it can miss the decomposition that ends a real window. It assumes that by-products never return, so that an uphill cycle can run, that a dose of Si or B limits itself, and that just one layer of a compound film can react in a cycle, and mixes freely. It also assumes that H and a co-reactant's own species don't crowd the precursor's, though in DFT's layers they do. Many windows rest on that, so a note gives rev-vdW-DF2's value with shared crowding where it differs. Each cycle has its own list of steps, whose choice can change a carbon-bearing precursor's growth hundreds of times, and decide whether there is any. A full layer can jam, since a step's products need their whole size in it, which can give a false lack of growth. Growth can be very sensitive to those sizes: making one residue 7% smaller cut one cycle's a hundredfold, and giving fragments that differ only in H their own sizes, in place of one, moved some onsets by over 200 K, in several functionals alike. Growth counts as the film's where it's near its composition, the precursor doesn't go on depositing with its residues, and no one foreign solid stays favoured, with over one atom a nm² of its foreign elements on the face, through all the doses (in unlimited growth, the precursor's) of the last cycle, or of most of the last ones where they swing. One usually is after some dose, so a real film may be impure. Growth doesn't count as self-limited where a longer dose of the precursor, or of a co-reactant with Al or Zn, was found to raise the deposit steeply, to several layers. All four functionals put every checked deposition from a halide, a carbonyl or RuO4 too far uphill, by about half of its enthalpy's mean size, so a lack of growth, or etching, may be false even where they agree. This model missed our pass mark against published processes (70% of each outcome right, and temperatures within 50 K, better than guessing their median and 75% in order). So did an earlier version, whose cases guided its changes. It ran at its own doses, on flat faces, and is fitted to no case, but wasn't built blind to any. Growth counted, self-limited or not, at any temperature that the paper tried, unless one foreign solid stayed favoured. The figures are rev-vdW-DF2's. Its new cases are too few for a pass. Of 6 processes that grew the metal, it grew it in 3, but all of those are just old cases with one more dose. In 6 that grew an oxide or a nitride, it grew no metal, but nothing else either. For 7 precursors, its temperatures of decomposition were a mean 219 K from the published ones (42% of the absolute temperature; +162 K with its sign), or 120 K (23%; +40 K) if their carbon can become graphite, against 85 K for guessing their median. Many of the published ones are only upper bounds, and one is disputed. On the old cases, which are no test of the changes, it grew the metal in 19 of the 24 that did (RPBE in 4, and rev-vdW-DF2 in 2 if every adsorbate crowds every other), and wrongly in 3 of the 11 that didn't. It was off by 78 K (16%; +58 K) in 18 lowest reported temperatures of growth, against 47 K for guessing, and by 267 K (50%; +255 K) in 8 of decomposition, or 126 K (24%; +37 K) with graphite, against 86 K. Temperatures outside 50 to 650 °C count as those ends, and without graphite 9 of the 15 precursors didn't decompose below 650 °C. Most of the processes that grew the metal burn the ligands of Ru, Rh or Ir, and none confirms the model's growth from a chloride, or of a silicide or an aluminide. The model also missed our pass mark on published processes for Co, Cu, Ni, Pt, W and four nitrides, with no silicide or aluminide among them. They were listed beforehand, but the model was then changed after runs on closely related cycles, and a few weren't calculated. In rev-vdW-DF2 it grew the metal in 13 of 15 that did (7 if every adsorbate crowds every other, and 4 in RPBE), though two of those were only a Cu precursor's own decomposition. The count stayed at 13 until more of nitrogen's steps were added, which made it 14, but that came after these results had been seen, so the gain is no test. It grew the metal in just 2 of 12 more that had been set aside as poorer tests. It grew a conducting nitride in 2 of 10 that did, and only from 450 °C. Of 28 that gave an oxide, another nitride or nothing, it wrongly grew the conductor in 11 (4 with that crowding), and nothing in 14. With O₂ or O₃ as the only co-reactant, all 12 processes of Co, Cu, Ni and W really gave oxides, but it gave the metal in 7. It was off by a mean 122 K (23% of the absolute temperature; +89 K with its sign) in 11 lowest reported temperatures of growth, most of all on the nitrides, against 79 K for guessing their median. In 11 temperatures of decomposition, many only bounds and none on Cu or Ni, it was off by 264 K (51%; +264 K), or 135 K (26%; +84 K) with graphite, against 66 K. Those figures count as 650 °C the 2 that didn't grow below that, and the 7 that didn't decompose (1 with graphite)."], "members": [{"member": "Rh(C2H4)2(acac)", "note": "None up to 923 K in rev-vdW-DF2, r²SCAN+rVV10, optB88-vdW and RPBE. The precursor's carbon has no sink in the model's main runs, so any that stays shuts the face, and limits the growth by assumption. A lack of deposition by the precursor alone, or a window's upper end, is therefore no sign that it's stable. In the other limit, if its carbon can also become graphite with no barrier, which may be too easy, the precursor alone first goes on depositing at 150 °C in rev-vdW-DF2. Only bare C atoms and chains become graphite, so any other fragments can jam the face, and delay that by over 100 K. Near or below the simulated amounts of CHC*, DFT's layers rebuild the face or react, so their saturation is unsure, and a real face may go on reacting."}, {"member": "Rh(Me-amd)(CO)2", "note": "None up to 923 K in rev-vdW-DF2, r²SCAN+rVV10, optB88-vdW and RPBE. The cycles already deposit from 548 K in rev-vdW-DF2 (solid Si), 573 K in r²SCAN+rVV10 (solid Si), 523 K in optB88-vdW (solid Si) and 348 K in RPBE (solid Rh3Si4), and only the favouring of that solid keeps this from counting. How much of it would form wasn't calculated. The precursor's carbon has no sink in the model's main runs, so any that stays shuts the face, and limits the growth by assumption. A lack of deposition by the precursor alone, or a window's upper end, is therefore no sign that it's stable. In the other limit, if its carbon can also become graphite with no barrier, which may be too easy, the precursor alone first goes on depositing at 275 °C in rev-vdW-DF2. Only bare C atoms and chains become graphite, so any other fragments can jam the face, and delay that by over 100 K. Growth counts as self-limited at 300 °C in rev-vdW-DF2; 150 to 375 °C in RPBE, though it's unlimited at a lower temperature. Only thresholds tell the two apart, so it may still rise in step with the dose."}, {"member": "Rh(acac)(CO)2", "note": "None up to 923 K in rev-vdW-DF2, r²SCAN+rVV10, optB88-vdW and RPBE. The cycles already deposit from 523 K in rev-vdW-DF2 (solid Si), 548 K in r²SCAN+rVV10 (solid Si) and 473 K in optB88-vdW (solid Si), and only the favouring of that solid keeps this from counting. How much of it would form wasn't calculated. The precursor's carbon has no sink in the model's main runs, so any that stays shuts the face, and limits the growth by assumption. A lack of deposition by the precursor alone, or a window's upper end, is therefore no sign that it's stable. In the other limit, if its carbon can also become graphite with no barrier, which may be too easy, the precursor alone first goes on depositing at 150 °C in rev-vdW-DF2. Only bare C atoms and chains become graphite, so any other fragments can jam the face, and delay that by over 100 K. Near or below the simulated amounts of CHC*, DFT's layers rebuild the face or react, so their saturation is unsure, and a real face may go on reacting."}, {"member": "Rh(acac)(cod)", "note": "None up to 923 K in rev-vdW-DF2, r²SCAN+rVV10, optB88-vdW and RPBE. The precursor's carbon has no sink in the model's main runs, so any that stays shuts the face, and limits the growth by assumption. A lack of deposition by the precursor alone, or a window's upper end, is therefore no sign that it's stable. In the other limit, if its carbon can also become graphite with no barrier, which may be too easy, the precursor alone first goes on depositing at 375 °C in rev-vdW-DF2. Only bare C atoms and chains become graphite, so any other fragments can jam the face, and delay that by over 100 K."}, {"member": "Rh(acac)3", "note": "None up to 923 K in rev-vdW-DF2, r²SCAN+rVV10, optB88-vdW and RPBE. The precursor's carbon has no sink in the model's main runs, so any that stays shuts the face, and limits the growth by assumption. A lack of deposition by the precursor alone, or a window's upper end, is therefore no sign that it's stable. In the other limit, if its carbon can also become graphite with no barrier, which may be too easy, the precursor alone first goes on depositing at 225 °C in rev-vdW-DF2. Only bare C atoms and chains become graphite, so any other fragments can jam the face, and delay that by over 100 K."}, {"member": "Rh(hfac)(CO)2", "note": "None up to 923 K in rev-vdW-DF2, r²SCAN+rVV10, optB88-vdW and RPBE. The precursor's carbon has no sink in the model's main runs, so any that stays shuts the face, and limits the growth by assumption. A lack of deposition by the precursor alone, or a window's upper end, is therefore no sign that it's stable. In the other limit, if its carbon can also become graphite with no barrier, which may be too easy, the precursor alone still stops up to 650 °C in rev-vdW-DF2. Other residues, or fragments that don't reach bare C, can still shut the face, so that is no sign of stability either."}, {"member": "RhCl3", "note": "With shared crowding, none. The cycles already deposit from 348 K in rev-vdW-DF2 (solid RhSi), 398 K in r²SCAN+rVV10 (solid RhSi), 323 K in optB88-vdW (solid RhSi) and 323 K in RPBE (solid RhSi), and only the favouring of that solid keeps this from counting. How much of it would form wasn't calculated. At 325 °C rev-vdW-DF2 favours solid Si after SiH4, by 2.39 eV an atom. The model keeps such atoms on top, for another dose to remove, so a real film may be less pure, or that solid. In rev-vdW-DF2, if it is as volatile as RhI3, RhCl3's dose is over 10,000 times its vapour pressure at 50 to 575 °C, so it would probably just condense there. The model doesn't let it, so any growth there may be false. At 50 °C in optB88-vdW the cycles don't settle, but swing, and their mean is given. Such swings need the model's uniform layer, and may not be real.", "rev-vdW-DF2": 573.0, "r²SCAN+rVV10": 623.0, "optB88-vdW": 548.0, "RPBE": 473.0}, {"member": "RhF6", "note": "With shared crowding, 398 K. The cycles already deposit from 323 K in rev-vdW-DF2 (solid RhSi), 373 K in r²SCAN+rVV10 (solid RhSi) and 323 K in optB88-vdW (solid RhSi), and only the favouring of that solid keeps this from counting. How much of it would form wasn't calculated. At 250 °C rev-vdW-DF2 favours solid RhF3 after RhF6, by 0.69 eV an atom; and Si after SiH4, by 2.38 eV an atom. The model keeps such atoms on top, for another dose to remove, so a real film may be less pure, or that solid. RhF4 or RhF5 leaves as fast as its vapour pressure in the model allows at 75 to 125 °C in rev-vdW-DF2; 150 to 225 °C in r²SCAN+rVV10; 125 to 200 °C in optB88-vdW. That rate is an upper bound, and the pressure can be several powers of ten off, so any etching, onset or end of growth there is unsure. Near or below the simulated amounts of F*, DFT's layers rebuild the face or react, so their saturation is unsure, and a real face may go on reacting.", "rev-vdW-DF2": 373.0, "r²SCAN+rVV10": 473.0, "optB88-vdW": 398.0, "RPBE": 348.0}, {"member": "[RhCl(CO)2]2", "note": "With shared crowding, none. The cycles already deposit from 398 K in rev-vdW-DF2 (solid RhSi), 398 K in r²SCAN+rVV10 (solid RhSi), 373 K in optB88-vdW (solid RhSi) and 348 K in RPBE (solid RhSi), and only the favouring of that solid keeps this from counting. How much of it would form wasn't calculated. The precursor's carbon has no sink in the model's main runs, so any that stays shuts the face, and limits the growth by assumption. A lack of deposition by the precursor alone, or a window's upper end, is therefore no sign that it's stable. In the other limit, if its carbon can also become graphite with no barrier, which may be too easy, the precursor alone first goes on depositing at 250 °C in rev-vdW-DF2. Only bare C atoms and chains become graphite, so any other fragments can jam the face, and delay that by over 100 K. RhCl3 (which is assumed to be as volatile as RhI3) leaves as fast as its vapour pressure in the model allows at 475 to 650 °C in rev-vdW-DF2; 550 to 650 °C in r²SCAN+rVV10; 525 to 650 °C in optB88-vdW. That rate is an upper bound, and the pressure can be several powers of ten off, so any etching, onset or end of growth there is unsure. At 225 to 250 °C in rev-vdW-DF2; 275 to 325 °C in r²SCAN+rVV10; 175 to 275 °C in optB88-vdW; 150 °C in RPBE growth counts as unlimited only because it's over 30 atoms a nm². It may be saturated, since one layer of Si or B can reduce about 70. At 75 °C in RPBE the cycles don't settle, but swing, and their mean is given. Such swings need the model's uniform layer, and may not be real.", "rev-vdW-DF2": 548.0, "r²SCAN+rVV10": 598.0, "optB88-vdW": 548.0, "RPBE": 523.0}, {"member": "[RhCl(PF3)2]2", "note": "None up to 923 K in rev-vdW-DF2, r²SCAN+rVV10 and optB88-vdW. The cycles already deposit from 323 K in rev-vdW-DF2 (solid RhSi), 323 K in r²SCAN+rVV10 (solid RhSi), 323 K in optB88-vdW (solid RhSi) and 323 K in RPBE (solid RhSi), and only the favouring of that solid keeps this from counting. How much of it would form wasn't calculated. RhCl3 (which is assumed to be as volatile as RhI3) leaves as fast as its vapour pressure in the model allows at 550 to 625 °C in r²SCAN+rVV10; 525 °C in optB88-vdW. That rate is an upper bound, and the pressure can be several powers of ten off, so any etching, onset or end of growth there is unsure. At 350 to 375 °C in rev-vdW-DF2; 175 to 200 and 325 to 375 °C in optB88-vdW; 175 to 300 °C in RPBE growth counts as unlimited only because it's over 30 atoms a nm². It may be saturated, since one layer of Si or B can reduce about 70. Growth counts as self-limited at 225 to 300 °C in optB88-vdW, though it's unlimited at a lower temperature. Only thresholds tell the two apart, so it may still rise in step with the dose. At 50 °C in RPBE the cycles don't settle, but swing, and their mean is given. Such swings need the model's uniform layer, and may not be real.", "RPBE": 573.0}], "agreement": {"margin": 25.0, "all methods but RPBE": {"on_each_member's_sign": {"agree": 3, "disagree": 0}, "on_each_pair's_order": {"agree": 2, "disagree": 0, "too_close_to_tell": 1}}, "all methods": {"on_each_member's_sign": {"agree": 3, "disagree": 0}, "on_each_pair's_order": {"agree": 2, "disagree": 0, "too_close_to_tell": 1}}, "r²SCAN+rVV10 against rev-vdW-DF2": {"on_each_member's_sign": {"agree": 3, "disagree": 0}, "on_each_pair's_order": {"agree": 2, "disagree": 0, "too_close_to_tell": 1}, "mean_difference": 66.7, "mean_absolute_difference_as_percent_of_the_mean_size": 13.4, "mean_absolute_difference_in_changes_between_members_as_percent_of_their_mean_size": 25.0}, "optB88-vdW against rev-vdW-DF2": {"on_each_member's_sign": {"agree": 3, "disagree": 0}, "on_each_pair's_order": {"agree": 2, "disagree": 0, "too_close_to_tell": 1}, "mean_difference": 0.0, "mean_absolute_difference_as_percent_of_the_mean_size": 3.3, "mean_absolute_difference_in_changes_between_members_as_percent_of_their_mean_size": 25.0}, "RPBE against rev-vdW-DF2": {"on_each_member's_sign": {"agree": 3, "disagree": 0}, "on_each_pair's_order": {"agree": 2, "disagree": 0, "too_close_to_tell": 1}, "mean_absolute_difference_as_percent_of_the_mean_size": 10.0, "mean_absolute_difference_in_changes_between_members_as_percent_of_their_mean_size": 37.5}}}, {"quantity": "the lowest temperature at which the precursor by itself goes on depositing its metal, or a carbide, nitride, oxide or phosphide of it, in K", "methods_and_checks": ["Our own mean-field simulations of thermal ALD on one face of the film, every 25 °C from 50 to 650 °C, with rate constants from plane-wave DFT: rev-vdW-DF2's structures and vibrations, and each functional's single points. Doses are 10 Pa of the precursor for 2 s and 100 Pa of each co-reactant for 10 s. optB88-vdW is close kin to rev-vdW-DF2, and RPBE has no dispersion, which can give a molecule a false barrier to landing. The model has only the film's own surface and buries free carbon only where a quantity says so, so it can miss the decomposition that ends a real window. It assumes that by-products never return, so that an uphill cycle can run, that a dose of Si or B limits itself, and that just one layer of a compound film can react in a cycle, and mixes freely. It also assumes that H and a co-reactant's own species don't crowd the precursor's, though in DFT's layers they do. Many windows rest on that, so a note gives rev-vdW-DF2's value with shared crowding where it differs. Each cycle has its own list of steps, whose choice can change a carbon-bearing precursor's growth hundreds of times, and decide whether there is any. A full layer can jam, since a step's products need their whole size in it, which can give a false lack of growth. Growth can be very sensitive to those sizes: making one residue 7% smaller cut one cycle's a hundredfold, and giving fragments that differ only in H their own sizes, in place of one, moved some onsets by over 200 K, in several functionals alike. Growth counts as the film's where it's near its composition, the precursor doesn't go on depositing with its residues, and no one foreign solid stays favoured, with over one atom a nm² of its foreign elements on the face, through all the doses (in unlimited growth, the precursor's) of the last cycle, or of most of the last ones where they swing. One usually is after some dose, so a real film may be impure. Growth doesn't count as self-limited where a longer dose of the precursor, or of a co-reactant with Al or Zn, was found to raise the deposit steeply, to several layers. All four functionals put every checked deposition from a halide, a carbonyl or RuO4 too far uphill, by about half of its enthalpy's mean size, so a lack of growth, or etching, may be false even where they agree. This model missed our pass mark against published processes (70% of each outcome right, and temperatures within 50 K, better than guessing their median and 75% in order). So did an earlier version, whose cases guided its changes. It ran at its own doses, on flat faces, and is fitted to no case, but wasn't built blind to any. Growth counted, self-limited or not, at any temperature that the paper tried, unless one foreign solid stayed favoured. The figures are rev-vdW-DF2's. Its new cases are too few for a pass. Of 6 processes that grew the metal, it grew it in 3, but all of those are just old cases with one more dose. In 6 that grew an oxide or a nitride, it grew no metal, but nothing else either. For 7 precursors, its temperatures of decomposition were a mean 219 K from the published ones (42% of the absolute temperature; +162 K with its sign), or 120 K (23%; +40 K) if their carbon can become graphite, against 85 K for guessing their median. Many of the published ones are only upper bounds, and one is disputed. On the old cases, which are no test of the changes, it grew the metal in 19 of the 24 that did (RPBE in 4, and rev-vdW-DF2 in 2 if every adsorbate crowds every other), and wrongly in 3 of the 11 that didn't. It was off by 78 K (16%; +58 K) in 18 lowest reported temperatures of growth, against 47 K for guessing, and by 267 K (50%; +255 K) in 8 of decomposition, or 126 K (24%; +37 K) with graphite, against 86 K. Temperatures outside 50 to 650 °C count as those ends, and without graphite 9 of the 15 precursors didn't decompose below 650 °C. Most of the processes that grew the metal burn the ligands of Ru, Rh or Ir, and none confirms the model's growth from a chloride, or of a silicide or an aluminide. The model also missed our pass mark on published processes for Co, Cu, Ni, Pt, W and four nitrides, with no silicide or aluminide among them. They were listed beforehand, but the model was then changed after runs on closely related cycles, and a few weren't calculated. In rev-vdW-DF2 it grew the metal in 13 of 15 that did (7 if every adsorbate crowds every other, and 4 in RPBE), though two of those were only a Cu precursor's own decomposition. The count stayed at 13 until more of nitrogen's steps were added, which made it 14, but that came after these results had been seen, so the gain is no test. It grew the metal in just 2 of 12 more that had been set aside as poorer tests. It grew a conducting nitride in 2 of 10 that did, and only from 450 °C. Of 28 that gave an oxide, another nitride or nothing, it wrongly grew the conductor in 11 (4 with that crowding), and nothing in 14. With O₂ or O₃ as the only co-reactant, all 12 processes of Co, Cu, Ni and W really gave oxides, but it gave the metal in 7. It was off by a mean 122 K (23% of the absolute temperature; +89 K with its sign) in 11 lowest reported temperatures of growth, most of all on the nitrides, against 79 K for guessing their median. In 11 temperatures of decomposition, many only bounds and none on Cu or Ni, it was off by 264 K (51%; +264 K), or 135 K (26%; +84 K) with graphite, against 66 K. Those figures count as 650 °C the 2 that didn't grow below that, and the 7 that didn't decompose (1 with graphite)."], "members": [{"member": "Rh(C2H4)2(acac)", "note": "No temperature can be given in rev-vdW-DF2, r²SCAN+rVV10, optB88-vdW and RPBE. The precursor's carbon has no sink in the model's main runs, so any that stays shuts the face, and limits the growth by assumption. A lack of deposition by the precursor alone, or a window's upper end, is therefore no sign that it's stable. In the other limit, if its carbon can also become graphite with no barrier, which may be too easy, the precursor alone first goes on depositing at 150 °C in rev-vdW-DF2. Only bare C atoms and chains become graphite, so any other fragments can jam the face, and delay that by over 100 K. Near or below the simulated amounts of CHC*, DFT's layers rebuild the face or react, so their saturation is unsure, and a real face may go on reacting."}, {"member": "Rh(Me-amd)(CO)2", "note": "The precursor's carbon has no sink in the model's main runs, so any that stays shuts the face, and limits the growth by assumption. A lack of deposition by the precursor alone, or a window's upper end, is therefore no sign that it's stable. In the other limit, if its carbon can also become graphite with no barrier, which may be too easy, the precursor alone first goes on depositing at 275 °C in rev-vdW-DF2. Only bare C atoms and chains become graphite, so any other fragments can jam the face, and delay that by over 100 K.", "rev-vdW-DF2": 548.0, "r²SCAN+rVV10": 573.0, "optB88-vdW": 548.0, "RPBE": 373.0}, {"member": "Rh(acac)(CO)2", "note": "No temperature can be given in RPBE. The precursor's carbon has no sink in the model's main runs, so any that stays shuts the face, and limits the growth by assumption. A lack of deposition by the precursor alone, or a window's upper end, is therefore no sign that it's stable. In the other limit, if its carbon can also become graphite with no barrier, which may be too easy, the precursor alone first goes on depositing at 150 °C in rev-vdW-DF2. Only bare C atoms and chains become graphite, so any other fragments can jam the face, and delay that by over 100 K. Near or below the simulated amounts of CHC*, DFT's layers rebuild the face or react, so their saturation is unsure, and a real face may go on reacting.", "rev-vdW-DF2": 523.0, "r²SCAN+rVV10": 548.0, "optB88-vdW": 473.0}, {"member": "Rh(acac)(cod)", "note": "No temperature can be given in rev-vdW-DF2, r²SCAN+rVV10, optB88-vdW and RPBE. The precursor's carbon has no sink in the model's main runs, so any that stays shuts the face, and limits the growth by assumption. A lack of deposition by the precursor alone, or a window's upper end, is therefore no sign that it's stable. In the other limit, if its carbon can also become graphite with no barrier, which may be too easy, the precursor alone first goes on depositing at 375 °C in rev-vdW-DF2. Only bare C atoms and chains become graphite, so any other fragments can jam the face, and delay that by over 100 K."}, {"member": "Rh(acac)3", "note": "No temperature can be given in rev-vdW-DF2, r²SCAN+rVV10, optB88-vdW and RPBE. The precursor's carbon has no sink in the model's main runs, so any that stays shuts the face, and limits the growth by assumption. A lack of deposition by the precursor alone, or a window's upper end, is therefore no sign that it's stable. In the other limit, if its carbon can also become graphite with no barrier, which may be too easy, the precursor alone first goes on depositing at 225 °C in rev-vdW-DF2. Only bare C atoms and chains become graphite, so any other fragments can jam the face, and delay that by over 100 K."}, {"member": "Rh(hfac)(CO)2", "note": "No temperature can be given in rev-vdW-DF2, r²SCAN+rVV10, optB88-vdW and RPBE. The precursor's carbon has no sink in the model's main runs, so any that stays shuts the face, and limits the growth by assumption. A lack of deposition by the precursor alone, or a window's upper end, is therefore no sign that it's stable. In the other limit, if its carbon can also become graphite with no barrier, which may be too easy, the precursor alone still stops up to 650 °C in rev-vdW-DF2. Other residues, or fragments that don't reach bare C, can still shut the face, so that is no sign of stability either."}, {"member": "RhCl3", "note": "In rev-vdW-DF2, if it is as volatile as RhI3, RhCl3's dose is over 10,000 times its vapour pressure at 50 to 575 °C, so it would probably just condense there. The model doesn't let it, so any growth there may be false.", "rev-vdW-DF2": 523.0, "r²SCAN+rVV10": 573.0, "optB88-vdW": 523.0, "RPBE": 423.0}, {"member": "RhF6", "note": "None up to 923 K in rev-vdW-DF2, r²SCAN+rVV10, optB88-vdW and RPBE. RhF4 or RhF5 leaves as fast as its vapour pressure in the model allows at 100 °C in rev-vdW-DF2; 150 °C in r²SCAN+rVV10; 150 °C in optB88-vdW. That rate is an upper bound, and the pressure can be several powers of ten off, so any etching, onset or end of growth there is unsure. Near or below the simulated amounts of F*, DFT's layers rebuild the face or react, so their saturation is unsure, and a real face may go on reacting."}, {"member": "[RhCl(CO)2]2", "note": "The precursor's carbon has no sink in the model's main runs, so any that stays shuts the face, and limits the growth by assumption. A lack of deposition by the precursor alone, or a window's upper end, is therefore no sign that it's stable. In the other limit, if its carbon can also become graphite with no barrier, which may be too easy, the precursor alone first goes on depositing at 250 °C in rev-vdW-DF2. Only bare C atoms and chains become graphite, so any other fragments can jam the face, and delay that by over 100 K. RhCl3 (which is assumed to be as volatile as RhI3) leaves as fast as its vapour pressure in the model allows at 475 to 650 °C in rev-vdW-DF2; 550 to 650 °C in r²SCAN+rVV10; 525 to 650 °C in optB88-vdW. That rate is an upper bound, and the pressure can be several powers of ten off, so any etching, onset or end of growth there is unsure.", "rev-vdW-DF2": 523.0, "r²SCAN+rVV10": 573.0, "optB88-vdW": 523.0, "RPBE": 423.0}, {"member": "[RhCl(PF3)2]2", "note": "RhCl3 (which is assumed to be as volatile as RhI3) leaves as fast as its vapour pressure in the model allows at 550 to 625 °C in r²SCAN+rVV10; 525 °C in optB88-vdW. That rate is an upper bound, and the pressure can be several powers of ten off, so any etching, onset or end of growth there is unsure.", "rev-vdW-DF2": 648.0, "r²SCAN+rVV10": 698.0, "optB88-vdW": 623.0, "RPBE": 548.0}], "agreement": {"margin": 25.0, "all methods but RPBE": {"on_each_member's_sign": {"agree": 5, "disagree": 0}, "on_each_pair's_order": {"agree": 4, "disagree": 0, "too_close_to_tell": 6}}, "all methods": {"on_each_member's_sign": {"agree": 5, "disagree": 0}, "on_each_pair's_order": {"agree": 4, "disagree": 0, "too_close_to_tell": 6}}, "r²SCAN+rVV10 against rev-vdW-DF2": {"on_each_member's_sign": {"agree": 5, "disagree": 0}, "on_each_pair's_order": {"agree": 4, "disagree": 0, "too_close_to_tell": 6}, "mean_difference": 40.0, "mean_absolute_difference_as_percent_of_the_mean_size": 7.2, "mean_absolute_difference_in_changes_between_members_as_percent_of_their_mean_size": 27.3}, "optB88-vdW against rev-vdW-DF2": {"on_each_member's_sign": {"agree": 5, "disagree": 0}, "on_each_pair's_order": {"agree": 4, "disagree": 0, "too_close_to_tell": 6}, "mean_difference": -15.0, "mean_absolute_difference_as_percent_of_the_mean_size": 2.7, "mean_absolute_difference_in_changes_between_members_as_percent_of_their_mean_size": 45.5}, "RPBE against rev-vdW-DF2": {"on_each_member's_sign": {"agree": 4, "disagree": 0}, "on_each_pair's_order": {"agree": 3, "disagree": 0, "too_close_to_tell": 3}, "mean_difference": -119.0, "mean_absolute_difference_as_percent_of_the_mean_size": 21.2, "mean_absolute_difference_in_changes_between_members_as_percent_of_their_mean_size": 56.2}}}, {"quantity": "the lowest temperature at which one dose of the precursor by itself leaves a C atom a nm² in broken ligands, in K", "methods_and_checks": ["Our own mean-field simulations of thermal ALD on one face of the film, every 25 °C from 50 to 650 °C, with rate constants from plane-wave DFT: rev-vdW-DF2's structures and vibrations, and each functional's single points. Doses are 10 Pa of the precursor for 2 s and 100 Pa of each co-reactant for 10 s. optB88-vdW is close kin to rev-vdW-DF2, and RPBE has no dispersion, which can give a molecule a false barrier to landing. The model has only the film's own surface and buries free carbon only where a quantity says so, so it can miss the decomposition that ends a real window. It assumes that by-products never return, so that an uphill cycle can run, that a dose of Si or B limits itself, and that just one layer of a compound film can react in a cycle, and mixes freely. It also assumes that H and a co-reactant's own species don't crowd the precursor's, though in DFT's layers they do. Many windows rest on that, so a note gives rev-vdW-DF2's value with shared crowding where it differs. Each cycle has its own list of steps, whose choice can change a carbon-bearing precursor's growth hundreds of times, and decide whether there is any. A full layer can jam, since a step's products need their whole size in it, which can give a false lack of growth. Growth can be very sensitive to those sizes: making one residue 7% smaller cut one cycle's a hundredfold, and giving fragments that differ only in H their own sizes, in place of one, moved some onsets by over 200 K, in several functionals alike. Growth counts as the film's where it's near its composition, the precursor doesn't go on depositing with its residues, and no one foreign solid stays favoured, with over one atom a nm² of its foreign elements on the face, through all the doses (in unlimited growth, the precursor's) of the last cycle, or of most of the last ones where they swing. One usually is after some dose, so a real film may be impure. Growth doesn't count as self-limited where a longer dose of the precursor, or of a co-reactant with Al or Zn, was found to raise the deposit steeply, to several layers. All four functionals put every checked deposition from a halide, a carbonyl or RuO4 too far uphill, by about half of its enthalpy's mean size, so a lack of growth, or etching, may be false even where they agree. This model missed our pass mark against published processes (70% of each outcome right, and temperatures within 50 K, better than guessing their median and 75% in order). So did an earlier version, whose cases guided its changes. It ran at its own doses, on flat faces, and is fitted to no case, but wasn't built blind to any. Growth counted, self-limited or not, at any temperature that the paper tried, unless one foreign solid stayed favoured. The figures are rev-vdW-DF2's. Its new cases are too few for a pass. Of 6 processes that grew the metal, it grew it in 3, but all of those are just old cases with one more dose. In 6 that grew an oxide or a nitride, it grew no metal, but nothing else either. For 7 precursors, its temperatures of decomposition were a mean 219 K from the published ones (42% of the absolute temperature; +162 K with its sign), or 120 K (23%; +40 K) if their carbon can become graphite, against 85 K for guessing their median. Many of the published ones are only upper bounds, and one is disputed. On the old cases, which are no test of the changes, it grew the metal in 19 of the 24 that did (RPBE in 4, and rev-vdW-DF2 in 2 if every adsorbate crowds every other), and wrongly in 3 of the 11 that didn't. It was off by 78 K (16%; +58 K) in 18 lowest reported temperatures of growth, against 47 K for guessing, and by 267 K (50%; +255 K) in 8 of decomposition, or 126 K (24%; +37 K) with graphite, against 86 K. Temperatures outside 50 to 650 °C count as those ends, and without graphite 9 of the 15 precursors didn't decompose below 650 °C. Most of the processes that grew the metal burn the ligands of Ru, Rh or Ir, and none confirms the model's growth from a chloride, or of a silicide or an aluminide. The model also missed our pass mark on published processes for Co, Cu, Ni, Pt, W and four nitrides, with no silicide or aluminide among them. They were listed beforehand, but the model was then changed after runs on closely related cycles, and a few weren't calculated. In rev-vdW-DF2 it grew the metal in 13 of 15 that did (7 if every adsorbate crowds every other, and 4 in RPBE), though two of those were only a Cu precursor's own decomposition. The count stayed at 13 until more of nitrogen's steps were added, which made it 14, but that came after these results had been seen, so the gain is no test. It grew the metal in just 2 of 12 more that had been set aside as poorer tests. It grew a conducting nitride in 2 of 10 that did, and only from 450 °C. Of 28 that gave an oxide, another nitride or nothing, it wrongly grew the conductor in 11 (4 with that crowding), and nothing in 14. With O₂ or O₃ as the only co-reactant, all 12 processes of Co, Cu, Ni and W really gave oxides, but it gave the metal in 7. It was off by a mean 122 K (23% of the absolute temperature; +89 K with its sign) in 11 lowest reported temperatures of growth, most of all on the nitrides, against 79 K for guessing their median. In 11 temperatures of decomposition, many only bounds and none on Cu or Ni, it was off by 264 K (51%; +264 K), or 135 K (26%; +84 K) with graphite, against 66 K. Those figures count as 650 °C the 2 that didn't grow below that, and the 7 that didn't decompose (1 with graphite)."], "members": [{"member": "Rh(C2H4)2(acac)", "note": "None up to 923 K in RPBE. Perhaps lower in rev-vdW-DF2, r²SCAN+rVV10 and optB88-vdW. The precursor's carbon has no sink in the model's main runs, so any that stays shuts the face, and limits the growth by assumption. A lack of deposition by the precursor alone, or a window's upper end, is therefore no sign that it's stable. In the other limit, if its carbon can also become graphite with no barrier, which may be too easy, the precursor alone first goes on depositing at 150 °C in rev-vdW-DF2. Only bare C atoms and chains become graphite, so any other fragments can jam the face, and delay that by over 100 K. Near or below the simulated amounts of CHC*, DFT's layers rebuild the face or react, so their saturation is unsure, and a real face may go on reacting.", "rev-vdW-DF2": 323.0, "r²SCAN+rVV10": 323.0, "optB88-vdW": 323.0}, {"member": "Rh(Me-amd)(CO)2", "note": "Perhaps lower in rev-vdW-DF2, r²SCAN+rVV10, optB88-vdW and RPBE. The precursor's carbon has no sink in the model's main runs, so any that stays shuts the face, and limits the growth by assumption. A lack of deposition by the precursor alone, or a window's upper end, is therefore no sign that it's stable. In the other limit, if its carbon can also become graphite with no barrier, which may be too easy, the precursor alone first goes on depositing at 275 °C in rev-vdW-DF2. Only bare C atoms and chains become graphite, so any other fragments can jam the face, and delay that by over 100 K.", "rev-vdW-DF2": 323.0, "r²SCAN+rVV10": 323.0, "optB88-vdW": 323.0, "RPBE": 323.0}, {"member": "Rh(acac)(CO)2", "note": "Perhaps lower in rev-vdW-DF2, r²SCAN+rVV10, optB88-vdW and RPBE. The precursor's carbon has no sink in the model's main runs, so any that stays shuts the face, and limits the growth by assumption. A lack of deposition by the precursor alone, or a window's upper end, is therefore no sign that it's stable. In the other limit, if its carbon can also become graphite with no barrier, which may be too easy, the precursor alone first goes on depositing at 150 °C in rev-vdW-DF2. Only bare C atoms and chains become graphite, so any other fragments can jam the face, and delay that by over 100 K. Near or below the simulated amounts of CHC*, DFT's layers rebuild the face or react, so their saturation is unsure, and a real face may go on reacting.", "rev-vdW-DF2": 323.0, "r²SCAN+rVV10": 323.0, "optB88-vdW": 323.0, "RPBE": 323.0}, {"member": "Rh(acac)(cod)", "note": "None up to 923 K in RPBE. Perhaps lower in rev-vdW-DF2, r²SCAN+rVV10 and optB88-vdW. The precursor's carbon has no sink in the model's main runs, so any that stays shuts the face, and limits the growth by assumption. A lack of deposition by the precursor alone, or a window's upper end, is therefore no sign that it's stable. In the other limit, if its carbon can also become graphite with no barrier, which may be too easy, the precursor alone first goes on depositing at 375 °C in rev-vdW-DF2. Only bare C atoms and chains become graphite, so any other fragments can jam the face, and delay that by over 100 K.", "rev-vdW-DF2": 323.0, "r²SCAN+rVV10": 323.0, "optB88-vdW": 323.0}, {"member": "Rh(acac)3", "note": "None up to 923 K in RPBE. Perhaps lower in rev-vdW-DF2, r²SCAN+rVV10 and optB88-vdW. The precursor's carbon has no sink in the model's main runs, so any that stays shuts the face, and limits the growth by assumption. A lack of deposition by the precursor alone, or a window's upper end, is therefore no sign that it's stable. In the other limit, if its carbon can also become graphite with no barrier, which may be too easy, the precursor alone first goes on depositing at 225 °C in rev-vdW-DF2. Only bare C atoms and chains become graphite, so any other fragments can jam the face, and delay that by over 100 K.", "rev-vdW-DF2": 323.0, "r²SCAN+rVV10": 323.0, "optB88-vdW": 323.0}, {"member": "Rh(hfac)(CO)2", "note": "Perhaps lower in rev-vdW-DF2 and optB88-vdW. The precursor's carbon has no sink in the model's main runs, so any that stays shuts the face, and limits the growth by assumption. A lack of deposition by the precursor alone, or a window's upper end, is therefore no sign that it's stable. In the other limit, if its carbon can also become graphite with no barrier, which may be too easy, the precursor alone still stops up to 650 °C in rev-vdW-DF2. Other residues, or fragments that don't reach bare C, can still shut the face, so that is no sign of stability either.", "rev-vdW-DF2": 323.0, "r²SCAN+rVV10": 348.0, "optB88-vdW": 323.0, "RPBE": 498.0}, {"member": "[RhCl(CO)2]2", "note": "None up to 923 K in rev-vdW-DF2, r²SCAN+rVV10, optB88-vdW and RPBE. The precursor's carbon has no sink in the model's main runs, so any that stays shuts the face, and limits the growth by assumption. A lack of deposition by the precursor alone, or a window's upper end, is therefore no sign that it's stable. In the other limit, if its carbon can also become graphite with no barrier, which may be too easy, the precursor alone first goes on depositing at 250 °C in rev-vdW-DF2. Only bare C atoms and chains become graphite, so any other fragments can jam the face, and delay that by over 100 K. RhCl3 (which is assumed to be as volatile as RhI3) leaves as fast as its vapour pressure in the model allows at 475 to 650 °C in rev-vdW-DF2; 550 to 650 °C in r²SCAN+rVV10; 525 to 650 °C in optB88-vdW. That rate is an upper bound, and the pressure can be several powers of ten off, so any etching, onset or end of growth there is unsure."}], "agreement": {"margin": 25.0, "all methods but RPBE": {"on_each_member's_sign": {"agree": 6, "disagree": 0}, "on_each_pair's_order": {"agree": 0, "disagree": 0, "too_close_to_tell": 15}}, "all methods": {"on_each_member's_sign": {"agree": 6, "disagree": 0}, "on_each_pair's_order": {"agree": 0, "disagree": 0, "too_close_to_tell": 15}}, "r²SCAN+rVV10 against rev-vdW-DF2": {"on_each_member's_sign": {"agree": 6, "disagree": 0}, "on_each_pair's_order": {"agree": 0, "disagree": 0, "too_close_to_tell": 15}, "mean_difference": 4.17, "mean_absolute_difference_as_percent_of_the_mean_size": 1.3, "mean_absolute_difference_in_changes_between_members_as_percent_of_their_mean_size": null}, "optB88-vdW against rev-vdW-DF2": {"on_each_member's_sign": {"agree": 6, "disagree": 0}, "on_each_pair's_order": {"agree": 0, "disagree": 0, "too_close_to_tell": 15}, "mean_difference": 0.0, "mean_absolute_difference_as_percent_of_the_mean_size": 0.0, "mean_absolute_difference_in_changes_between_members_as_percent_of_their_mean_size": null}, "RPBE against rev-vdW-DF2": {"on_each_member's_sign": {"agree": 3, "disagree": 0}, "on_each_pair's_order": {"agree": 0, "disagree": 0, "too_close_to_tell": 3}, "mean_difference": 58.3, "mean_absolute_difference_as_percent_of_the_mean_size": 18.1, "mean_absolute_difference_in_changes_between_members_as_percent_of_their_mean_size": null}}}, {"quantity": "the lowest temperature at which the precursor by itself goes on depositing if its carbon can also become graphite with no barrier, in K", "methods_and_checks": ["Our own mean-field simulations of thermal ALD on one face of the film, every 25 °C from 50 to 650 °C, with rate constants from plane-wave DFT: rev-vdW-DF2's structures and vibrations, and each functional's single points. Doses are 10 Pa of the precursor for 2 s and 100 Pa of each co-reactant for 10 s. optB88-vdW is close kin to rev-vdW-DF2, and RPBE has no dispersion, which can give a molecule a false barrier to landing. The model has only the film's own surface and buries free carbon only where a quantity says so, so it can miss the decomposition that ends a real window. It assumes that by-products never return, so that an uphill cycle can run, that a dose of Si or B limits itself, and that just one layer of a compound film can react in a cycle, and mixes freely. It also assumes that H and a co-reactant's own species don't crowd the precursor's, though in DFT's layers they do. Many windows rest on that, so a note gives rev-vdW-DF2's value with shared crowding where it differs. Each cycle has its own list of steps, whose choice can change a carbon-bearing precursor's growth hundreds of times, and decide whether there is any. A full layer can jam, since a step's products need their whole size in it, which can give a false lack of growth. Growth can be very sensitive to those sizes: making one residue 7% smaller cut one cycle's a hundredfold, and giving fragments that differ only in H their own sizes, in place of one, moved some onsets by over 200 K, in several functionals alike. Growth counts as the film's where it's near its composition, the precursor doesn't go on depositing with its residues, and no one foreign solid stays favoured, with over one atom a nm² of its foreign elements on the face, through all the doses (in unlimited growth, the precursor's) of the last cycle, or of most of the last ones where they swing. One usually is after some dose, so a real film may be impure. Growth doesn't count as self-limited where a longer dose of the precursor, or of a co-reactant with Al or Zn, was found to raise the deposit steeply, to several layers. All four functionals put every checked deposition from a halide, a carbonyl or RuO4 too far uphill, by about half of its enthalpy's mean size, so a lack of growth, or etching, may be false even where they agree. This model missed our pass mark against published processes (70% of each outcome right, and temperatures within 50 K, better than guessing their median and 75% in order). So did an earlier version, whose cases guided its changes. It ran at its own doses, on flat faces, and is fitted to no case, but wasn't built blind to any. Growth counted, self-limited or not, at any temperature that the paper tried, unless one foreign solid stayed favoured. The figures are rev-vdW-DF2's. Its new cases are too few for a pass. Of 6 processes that grew the metal, it grew it in 3, but all of those are just old cases with one more dose. In 6 that grew an oxide or a nitride, it grew no metal, but nothing else either. For 7 precursors, its temperatures of decomposition were a mean 219 K from the published ones (42% of the absolute temperature; +162 K with its sign), or 120 K (23%; +40 K) if their carbon can become graphite, against 85 K for guessing their median. Many of the published ones are only upper bounds, and one is disputed. On the old cases, which are no test of the changes, it grew the metal in 19 of the 24 that did (RPBE in 4, and rev-vdW-DF2 in 2 if every adsorbate crowds every other), and wrongly in 3 of the 11 that didn't. It was off by 78 K (16%; +58 K) in 18 lowest reported temperatures of growth, against 47 K for guessing, and by 267 K (50%; +255 K) in 8 of decomposition, or 126 K (24%; +37 K) with graphite, against 86 K. Temperatures outside 50 to 650 °C count as those ends, and without graphite 9 of the 15 precursors didn't decompose below 650 °C. Most of the processes that grew the metal burn the ligands of Ru, Rh or Ir, and none confirms the model's growth from a chloride, or of a silicide or an aluminide. The model also missed our pass mark on published processes for Co, Cu, Ni, Pt, W and four nitrides, with no silicide or aluminide among them. They were listed beforehand, but the model was then changed after runs on closely related cycles, and a few weren't calculated. In rev-vdW-DF2 it grew the metal in 13 of 15 that did (7 if every adsorbate crowds every other, and 4 in RPBE), though two of those were only a Cu precursor's own decomposition. The count stayed at 13 until more of nitrogen's steps were added, which made it 14, but that came after these results had been seen, so the gain is no test. It grew the metal in just 2 of 12 more that had been set aside as poorer tests. It grew a conducting nitride in 2 of 10 that did, and only from 450 °C. Of 28 that gave an oxide, another nitride or nothing, it wrongly grew the conductor in 11 (4 with that crowding), and nothing in 14. With O₂ or O₃ as the only co-reactant, all 12 processes of Co, Cu, Ni and W really gave oxides, but it gave the metal in 7. It was off by a mean 122 K (23% of the absolute temperature; +89 K with its sign) in 11 lowest reported temperatures of growth, most of all on the nitrides, against 79 K for guessing their median. In 11 temperatures of decomposition, many only bounds and none on Cu or Ni, it was off by 264 K (51%; +264 K), or 135 K (26%; +84 K) with graphite, against 66 K. Those figures count as 650 °C the 2 that didn't grow below that, and the 7 that didn't decompose (1 with graphite)."], "members": [{"member": "Rh(C2H4)2(acac)", "note": "No temperature can be given in RPBE. The precursor's carbon has no sink in the model's main runs, so any that stays shuts the face, and limits the growth by assumption. A lack of deposition by the precursor alone, or a window's upper end, is therefore no sign that it's stable. In the other limit, if its carbon can also become graphite with no barrier, which may be too easy, the precursor alone first goes on depositing at 150 °C in rev-vdW-DF2. Only bare C atoms and chains become graphite, so any other fragments can jam the face, and delay that by over 100 K. Near or below the simulated amounts of CHC*, DFT's layers rebuild the face or react, so their saturation is unsure, and a real face may go on reacting.", "rev-vdW-DF2": 423.0, "r²SCAN+rVV10": 448.0, "optB88-vdW": 423.0}, {"member": "Rh(Me-amd)(CO)2", "note": "The precursor's carbon has no sink in the model's main runs, so any that stays shuts the face, and limits the growth by assumption. A lack of deposition by the precursor alone, or a window's upper end, is therefore no sign that it's stable. In the other limit, if its carbon can also become graphite with no barrier, which may be too easy, the precursor alone first goes on depositing at 275 °C in rev-vdW-DF2. Only bare C atoms and chains become graphite, so any other fragments can jam the face, and delay that by over 100 K.", "rev-vdW-DF2": 548.0, "r²SCAN+rVV10": 573.0, "optB88-vdW": 548.0, "RPBE": 373.0}, {"member": "Rh(acac)(CO)2", "note": "The precursor's carbon has no sink in the model's main runs, so any that stays shuts the face, and limits the growth by assumption. A lack of deposition by the precursor alone, or a window's upper end, is therefore no sign that it's stable. In the other limit, if its carbon can also become graphite with no barrier, which may be too easy, the precursor alone first goes on depositing at 150 °C in rev-vdW-DF2. Only bare C atoms and chains become graphite, so any other fragments can jam the face, and delay that by over 100 K. Near or below the simulated amounts of CHC*, DFT's layers rebuild the face or react, so their saturation is unsure, and a real face may go on reacting.", "rev-vdW-DF2": 423.0, "r²SCAN+rVV10": 448.0, "optB88-vdW": 423.0, "RPBE": 423.0}, {"member": "Rh(acac)(cod)", "note": "No temperature can be given in RPBE. The precursor's carbon has no sink in the model's main runs, so any that stays shuts the face, and limits the growth by assumption. A lack of deposition by the precursor alone, or a window's upper end, is therefore no sign that it's stable. In the other limit, if its carbon can also become graphite with no barrier, which may be too easy, the precursor alone first goes on depositing at 375 °C in rev-vdW-DF2. Only bare C atoms and chains become graphite, so any other fragments can jam the face, and delay that by over 100 K.", "rev-vdW-DF2": 648.0, "r²SCAN+rVV10": 673.0, "optB88-vdW": 723.0}, {"member": "Rh(acac)3", "note": "No temperature can be given in RPBE. The precursor's carbon has no sink in the model's main runs, so any that stays shuts the face, and limits the growth by assumption. A lack of deposition by the precursor alone, or a window's upper end, is therefore no sign that it's stable. In the other limit, if its carbon can also become graphite with no barrier, which may be too easy, the precursor alone first goes on depositing at 225 °C in rev-vdW-DF2. Only bare C atoms and chains become graphite, so any other fragments can jam the face, and delay that by over 100 K.", "rev-vdW-DF2": 498.0, "r²SCAN+rVV10": 498.0, "optB88-vdW": 473.0}, {"member": "Rh(hfac)(CO)2", "note": "No temperature can be given in rev-vdW-DF2, r²SCAN+rVV10, optB88-vdW and RPBE. The precursor's carbon has no sink in the model's main runs, so any that stays shuts the face, and limits the growth by assumption. A lack of deposition by the precursor alone, or a window's upper end, is therefore no sign that it's stable. In the other limit, if its carbon can also become graphite with no barrier, which may be too easy, the precursor alone still stops up to 650 °C in rev-vdW-DF2. Other residues, or fragments that don't reach bare C, can still shut the face, so that is no sign of stability either."}, {"member": "[RhCl(CO)2]2", "note": "The precursor's carbon has no sink in the model's main runs, so any that stays shuts the face, and limits the growth by assumption. A lack of deposition by the precursor alone, or a window's upper end, is therefore no sign that it's stable. In the other limit, if its carbon can also become graphite with no barrier, which may be too easy, the precursor alone first goes on depositing at 250 °C in rev-vdW-DF2. Only bare C atoms and chains become graphite, so any other fragments can jam the face, and delay that by over 100 K. RhCl3 (which is assumed to be as volatile as RhI3) leaves as fast as its vapour pressure in the model allows at 475 to 650 °C in rev-vdW-DF2; 550 to 650 °C in r²SCAN+rVV10; 525 to 650 °C in optB88-vdW. That rate is an upper bound, and the pressure can be several powers of ten off, so any etching, onset or end of growth there is unsure.", "rev-vdW-DF2": 523.0, "r²SCAN+rVV10": 573.0, "optB88-vdW": 523.0, "RPBE": 423.0}], "agreement": {"margin": 25.0, "all methods but RPBE": {"on_each_member's_sign": {"agree": 6, "disagree": 0}, "on_each_pair's_order": {"agree": 12, "disagree": 0, "too_close_to_tell": 3}}, "all methods": {"on_each_member's_sign": {"agree": 6, "disagree": 0}, "on_each_pair's_order": {"agree": 10, "disagree": 1, "too_close_to_tell": 4}}, "r²SCAN+rVV10 against rev-vdW-DF2": {"on_each_member's_sign": {"agree": 6, "disagree": 0}, "on_each_pair's_order": {"agree": 12, "disagree": 0, "too_close_to_tell": 3}, "mean_difference": 25.0, "mean_absolute_difference_as_percent_of_the_mean_size": 4.9, "mean_absolute_difference_in_changes_between_members_as_percent_of_their_mean_size": 16.4}, "optB88-vdW against rev-vdW-DF2": {"on_each_member's_sign": {"agree": 6, "disagree": 0}, "on_each_pair's_order": {"agree": 12, "disagree": 0, "too_close_to_tell": 3}, "mean_difference": 8.33, "mean_absolute_difference_as_percent_of_the_mean_size": 3.3, "mean_absolute_difference_in_changes_between_members_as_percent_of_their_mean_size": 32.8}, "RPBE against rev-vdW-DF2": {"on_each_member's_sign": {"agree": 3, "disagree": 0}, "on_each_pair's_order": {"agree": 0, "disagree": 1, "too_close_to_tell": 2}, "mean_difference": -91.7, "mean_absolute_difference_as_percent_of_the_mean_size": 18.4, "mean_absolute_difference_in_changes_between_members_as_percent_of_their_mean_size": 140.0}}}, {"quantity": "the width of the film's window of self-limited growth up to 400 °C, in K (25 for each temperature in it)", "methods_and_checks": ["Our own mean-field simulations of thermal ALD on one face of the film, every 25 °C from 50 to 650 °C, with rate constants from plane-wave DFT: rev-vdW-DF2's structures and vibrations, and each functional's single points. Doses are 10 Pa of the precursor for 2 s and 100 Pa of each co-reactant for 10 s. optB88-vdW is close kin to rev-vdW-DF2, and RPBE has no dispersion, which can give a molecule a false barrier to landing. The model has only the film's own surface and buries free carbon only where a quantity says so, so it can miss the decomposition that ends a real window. It assumes that by-products never return, so that an uphill cycle can run, that a dose of Si or B limits itself, and that just one layer of a compound film can react in a cycle, and mixes freely. It also assumes that H and a co-reactant's own species don't crowd the precursor's, though in DFT's layers they do. Many windows rest on that, so a note gives rev-vdW-DF2's value with shared crowding where it differs. Each cycle has its own list of steps, whose choice can change a carbon-bearing precursor's growth hundreds of times, and decide whether there is any. A full layer can jam, since a step's products need their whole size in it, which can give a false lack of growth. Growth can be very sensitive to those sizes: making one residue 7% smaller cut one cycle's a hundredfold, and giving fragments that differ only in H their own sizes, in place of one, moved some onsets by over 200 K, in several functionals alike. Growth counts as the film's where it's near its composition, the precursor doesn't go on depositing with its residues, and no one foreign solid stays favoured, with over one atom a nm² of its foreign elements on the face, through all the doses (in unlimited growth, the precursor's) of the last cycle, or of most of the last ones where they swing. One usually is after some dose, so a real film may be impure. Growth doesn't count as self-limited where a longer dose of the precursor, or of a co-reactant with Al or Zn, was found to raise the deposit steeply, to several layers. All four functionals put every checked deposition from a halide, a carbonyl or RuO4 too far uphill, by about half of its enthalpy's mean size, so a lack of growth, or etching, may be false even where they agree. This model missed our pass mark against published processes (70% of each outcome right, and temperatures within 50 K, better than guessing their median and 75% in order). So did an earlier version, whose cases guided its changes. It ran at its own doses, on flat faces, and is fitted to no case, but wasn't built blind to any. Growth counted, self-limited or not, at any temperature that the paper tried, unless one foreign solid stayed favoured. The figures are rev-vdW-DF2's. Its new cases are too few for a pass. Of 6 processes that grew the metal, it grew it in 3, but all of those are just old cases with one more dose. In 6 that grew an oxide or a nitride, it grew no metal, but nothing else either. For 7 precursors, its temperatures of decomposition were a mean 219 K from the published ones (42% of the absolute temperature; +162 K with its sign), or 120 K (23%; +40 K) if their carbon can become graphite, against 85 K for guessing their median. Many of the published ones are only upper bounds, and one is disputed. On the old cases, which are no test of the changes, it grew the metal in 19 of the 24 that did (RPBE in 4, and rev-vdW-DF2 in 2 if every adsorbate crowds every other), and wrongly in 3 of the 11 that didn't. It was off by 78 K (16%; +58 K) in 18 lowest reported temperatures of growth, against 47 K for guessing, and by 267 K (50%; +255 K) in 8 of decomposition, or 126 K (24%; +37 K) with graphite, against 86 K. Temperatures outside 50 to 650 °C count as those ends, and without graphite 9 of the 15 precursors didn't decompose below 650 °C. Most of the processes that grew the metal burn the ligands of Ru, Rh or Ir, and none confirms the model's growth from a chloride, or of a silicide or an aluminide. The model also missed our pass mark on published processes for Co, Cu, Ni, Pt, W and four nitrides, with no silicide or aluminide among them. They were listed beforehand, but the model was then changed after runs on closely related cycles, and a few weren't calculated. In rev-vdW-DF2 it grew the metal in 13 of 15 that did (7 if every adsorbate crowds every other, and 4 in RPBE), though two of those were only a Cu precursor's own decomposition. The count stayed at 13 until more of nitrogen's steps were added, which made it 14, but that came after these results had been seen, so the gain is no test. It grew the metal in just 2 of 12 more that had been set aside as poorer tests. It grew a conducting nitride in 2 of 10 that did, and only from 450 °C. Of 28 that gave an oxide, another nitride or nothing, it wrongly grew the conductor in 11 (4 with that crowding), and nothing in 14. With O₂ or O₃ as the only co-reactant, all 12 processes of Co, Cu, Ni and W really gave oxides, but it gave the metal in 7. It was off by a mean 122 K (23% of the absolute temperature; +89 K with its sign) in 11 lowest reported temperatures of growth, most of all on the nitrides, against 79 K for guessing their median. In 11 temperatures of decomposition, many only bounds and none on Cu or Ni, it was off by 264 K (51%; +264 K), or 135 K (26%; +84 K) with graphite, against 66 K. Those figures count as 650 °C the 2 that didn't grow below that, and the 7 that didn't decompose (1 with graphite)."], "members": [{"member": "Rh(C2H4)2(acac)", "note": "The precursor's carbon has no sink in the model's main runs, so any that stays shuts the face, and limits the growth by assumption. A lack of deposition by the precursor alone, or a window's upper end, is therefore no sign that it's stable. In the other limit, if its carbon can also become graphite with no barrier, which may be too easy, the precursor alone first goes on depositing at 150 °C in rev-vdW-DF2. Only bare C atoms and chains become graphite, so any other fragments can jam the face, and delay that by over 100 K. Near or below the simulated amounts of CHC*, DFT's layers rebuild the face or react, so their saturation is unsure, and a real face may go on reacting.", "rev-vdW-DF2": 0.0, "r²SCAN+rVV10": 0.0, "optB88-vdW": 0.0, "RPBE": 0.0}, {"member": "Rh(Me-amd)(CO)2", "note": "The precursor's carbon has no sink in the model's main runs, so any that stays shuts the face, and limits the growth by assumption. A lack of deposition by the precursor alone, or a window's upper end, is therefore no sign that it's stable. In the other limit, if its carbon can also become graphite with no barrier, which may be too easy, the precursor alone first goes on depositing at 275 °C in rev-vdW-DF2. Only bare C atoms and chains become graphite, so any other fragments can jam the face, and delay that by over 100 K. Growth counts as self-limited at 300 °C in rev-vdW-DF2; 150 to 375 °C in RPBE, though it's unlimited at a lower temperature. Only thresholds tell the two apart, so it may still rise in step with the dose.", "rev-vdW-DF2": 0.0, "r²SCAN+rVV10": 0.0, "optB88-vdW": 0.0, "RPBE": 0.0}, {"member": "Rh(acac)(CO)2", "note": "The precursor's carbon has no sink in the model's main runs, so any that stays shuts the face, and limits the growth by assumption. A lack of deposition by the precursor alone, or a window's upper end, is therefore no sign that it's stable. In the other limit, if its carbon can also become graphite with no barrier, which may be too easy, the precursor alone first goes on depositing at 150 °C in rev-vdW-DF2. Only bare C atoms and chains become graphite, so any other fragments can jam the face, and delay that by over 100 K. Near or below the simulated amounts of CHC*, DFT's layers rebuild the face or react, so their saturation is unsure, and a real face may go on reacting.", "rev-vdW-DF2": 0.0, "r²SCAN+rVV10": 0.0, "optB88-vdW": 0.0, "RPBE": 0.0}, {"member": "Rh(acac)(cod)", "note": "The precursor's carbon has no sink in the model's main runs, so any that stays shuts the face, and limits the growth by assumption. A lack of deposition by the precursor alone, or a window's upper end, is therefore no sign that it's stable. In the other limit, if its carbon can also become graphite with no barrier, which may be too easy, the precursor alone first goes on depositing at 375 °C in rev-vdW-DF2. Only bare C atoms and chains become graphite, so any other fragments can jam the face, and delay that by over 100 K.", "rev-vdW-DF2": 0.0, "r²SCAN+rVV10": 0.0, "optB88-vdW": 0.0, "RPBE": 0.0}, {"member": "Rh(acac)3", "note": "The precursor's carbon has no sink in the model's main runs, so any that stays shuts the face, and limits the growth by assumption. A lack of deposition by the precursor alone, or a window's upper end, is therefore no sign that it's stable. In the other limit, if its carbon can also become graphite with no barrier, which may be too easy, the precursor alone first goes on depositing at 225 °C in rev-vdW-DF2. Only bare C atoms and chains become graphite, so any other fragments can jam the face, and delay that by over 100 K.", "rev-vdW-DF2": 0.0, "r²SCAN+rVV10": 0.0, "optB88-vdW": 0.0, "RPBE": 0.0}, {"member": "Rh(hfac)(CO)2", "note": "The precursor's carbon has no sink in the model's main runs, so any that stays shuts the face, and limits the growth by assumption. A lack of deposition by the precursor alone, or a window's upper end, is therefore no sign that it's stable. In the other limit, if its carbon can also become graphite with no barrier, which may be too easy, the precursor alone still stops up to 650 °C in rev-vdW-DF2. Other residues, or fragments that don't reach bare C, can still shut the face, so that is no sign of stability either.", "rev-vdW-DF2": 0.0, "r²SCAN+rVV10": 0.0, "optB88-vdW": 0.0, "RPBE": 0.0}, {"member": "RhCl3", "note": "With shared crowding, 0 K. At 325 °C rev-vdW-DF2 favours solid Si after SiH4, by 2.39 eV an atom. The model keeps such atoms on top, for another dose to remove, so a real film may be less pure, or that solid. In rev-vdW-DF2, if it is as volatile as RhI3, RhCl3's dose is over 10,000 times its vapour pressure at 50 to 575 °C, so it would probably just condense there. The model doesn't let it, so any growth there may be false. At 50 °C in optB88-vdW the cycles don't settle, but swing, and their mean is given. Such swings need the model's uniform layer, and may not be real."}, {"member": "RhF6", "note": "With shared crowding, 25 K. At 250 °C rev-vdW-DF2 favours solid RhF3 after RhF6, by 0.69 eV an atom; and Si after SiH4, by 2.38 eV an atom. The model keeps such atoms on top, for another dose to remove, so a real film may be less pure, or that solid. RhF4 or RhF5 leaves as fast as its vapour pressure in the model allows at 75 to 125 °C in rev-vdW-DF2; 150 to 225 °C in r²SCAN+rVV10; 125 to 200 °C in optB88-vdW. That rate is an upper bound, and the pressure can be several powers of ten off, so any etching, onset or end of growth there is unsure. Near or below the simulated amounts of F*, DFT's layers rebuild the face or react, so their saturation is unsure, and a real face may go on reacting.", "rev-vdW-DF2": 325.0, "r²SCAN+rVV10": 225.0, "optB88-vdW": 300.0, "RPBE": 350.0}, {"member": "[RhCl(CO)2]2", "note": "The precursor's carbon has no sink in the model's main runs, so any that stays shuts the face, and limits the growth by assumption. A lack of deposition by the precursor alone, or a window's upper end, is therefore no sign that it's stable. In the other limit, if its carbon can also become graphite with no barrier, which may be too easy, the precursor alone first goes on depositing at 250 °C in rev-vdW-DF2. Only bare C atoms and chains become graphite, so any other fragments can jam the face, and delay that by over 100 K. RhCl3 (which is assumed to be as volatile as RhI3) leaves as fast as its vapour pressure in the model allows at 475 to 650 °C in rev-vdW-DF2; 550 to 650 °C in r²SCAN+rVV10; 525 to 650 °C in optB88-vdW. That rate is an upper bound, and the pressure can be several powers of ten off, so any etching, onset or end of growth there is unsure. At 225 to 250 °C in rev-vdW-DF2; 275 to 325 °C in r²SCAN+rVV10; 175 to 275 °C in optB88-vdW; 150 °C in RPBE growth counts as unlimited only because it's over 30 atoms a nm². It may be saturated, since one layer of Si or B can reduce about 70. At 75 °C in RPBE the cycles don't settle, but swing, and their mean is given. Such swings need the model's uniform layer, and may not be real.", "rev-vdW-DF2": 0.0, "r²SCAN+rVV10": 0.0, "optB88-vdW": 0.0, "RPBE": 0.0}, {"member": "[RhCl(PF3)2]2", "note": "RhCl3 (which is assumed to be as volatile as RhI3) leaves as fast as its vapour pressure in the model allows at 550 to 625 °C in r²SCAN+rVV10; 525 °C in optB88-vdW. That rate is an upper bound, and the pressure can be several powers of ten off, so any etching, onset or end of growth there is unsure. At 350 to 375 °C in rev-vdW-DF2; 175 to 200 and 325 to 375 °C in optB88-vdW; 175 to 300 °C in RPBE growth counts as unlimited only because it's over 30 atoms a nm². It may be saturated, since one layer of Si or B can reduce about 70. Growth counts as self-limited at 225 to 300 °C in optB88-vdW, though it's unlimited at a lower temperature. Only thresholds tell the two apart, so it may still rise in step with the dose. At 50 °C in RPBE the cycles don't settle, but swing, and their mean is given. Such swings need the model's uniform layer, and may not be real.", "rev-vdW-DF2": 0.0, "r²SCAN+rVV10": 0.0, "optB88-vdW": 0.0, "RPBE": 0.0}]}]}